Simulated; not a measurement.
{"formula": "Sr4PtTi3O12", "space_group": "P4/m", "property": "effective masses", "method": {"name": "r²SCAN without spin–orbit coupling or phonons, as the bare bands' conductivity masses, averaged over each edge's carriers at 300 K", "program": "The DFT code and BoltzTraP2 26.3.1"}, "notes": ["A carrier's mass is the harmonic mean over directions.", "The distance to the next band is the least at one k-point, among the states within 0.1 eV of the edge.", "Spin–orbit coupling on its heavy atoms can change the masses markedly.", "Values are capped at 50 mₑ. A heavier mass is only rough, and the interpolation's noise can make it far too light.", "The calculated cell is nearly 4 copies of a smaller one. That folds the bands, so the next band can be the same one, brought from another wavevector.", "The remaining notes are on the crystal's structure and ground state.", "In our tests on compounds of Rh, Ir, Pd, Pt or Au with oxygen or a halogen, the gap in r²SCAN was typically 30 to 50% narrower than HSE06's, which may itself be too wide."], "caution": "Some of these results are doubtful; see the notes after them.", "structure": {"cell": {"a": 5.524, "c": 7.861}, "sites": [["Sr", "4i", 0, 0.5, 0.2533], ["Pt", "1a", 0, 0, 0], ["Ti", "1b", 0, 0, 0.5], ["Ti", "1c", 0.5, 0.5, 0], ["Ti", "1d", 0.5, 0.5, 0.5], ["O", "2g", 0, 0, 0.2536], ["O", "2h", 0.5, 0.5, 0.2508], ["O", "4j", 0.2194, 0.2879, 0], ["O", "4k", 0.2347, 0.7345, 0.5]], "relaxed_in": "r²SCAN", "starting_structure": "a guess, made by putting other elements into another crystal's structure, and relaxing or resizing it with learned potentials"}, "values": {"electron_mass_mₑ": 0.42, "electron_masses_by_direction_mₑ": {"in the ab plane": 0.28, "along c": "over 50"}, "electron_density_of_states_mass_mₑ": 1.3, "effective_density_of_conduction_states_at_300_K_per_cm3": 3.6e+19, "distance_to_the_next_conduction_band_eV": 0.27, "hole_mass_mₑ": 3.1, "hole_masses_by_direction_mₑ": {"in the ab plane": 2.1, "along c": "over 50"}, "hole_density_of_states_mass_mₑ": 5.6, "effective_density_of_valence_states_at_300_K_per_cm3": 3.3e+20, "distance_to_the_next_valence_band_eV": 0.31}, "ground_state": {"method": "r²SCAN", "program": "dft", "energy_above_hull_meV_per_atom": 0, "magnetic_order": "none"}, "notes_on_the_results": {"notes": ["Electrons: 0.28 mₑ in the ab plane and 4500 along c, with a harmonic mean of 0.42. Their density-of-states mass, with all bands and valleys, is 1.28 mₑ. At the edge's own wavevector, the next band lies 0.31 eV higher. Among the states within 0.1 eV of the edge, that vertical distance falls to about 0.27 eV.", "Holes: 2.07 mₑ in the ab plane and 430 along c, with a harmonic mean of 3.09. Their density-of-states mass, with all bands and valleys, is 5.61 mₑ. At the edge's own wavevector, the next band lies 0.81 eV lower. Among the states within 0.1 eV of the edge, that vertical distance falls to about 0.31 eV.", "The gap of these bands, 1.48 eV, is well under HSE06's with spin–orbit coupling, 2.66, so a light band's mass is probably too light.", "The remaining notes are on the crystal's structure and ground state.", "The crystal's relaxation began in space group P-1 with 20 atoms in the primitive cell, and ended within 0.03 Å of the higher symmetry of space group P4/m."], "on_the_method": {"known_error": "We have no test on bands as narrow as its holes', whose masses depend strongly on the functional, and whose real carriers often hop as small polarons."}}, "run_times": {"this_property": ["r²SCAN single point with band energies, 5 runs (20 atoms, 36 k-points): from 15 s (bands at 110 k-points) to 20 s (bands at 320 k-points) on 16 vCPUs (AMD EPYC), summing to 84 s.", "BoltzTraP2, band interpolation and Boltzmann transport (20 atoms, 5 bands, 633 irreducible k-points): 7 s on 4 vCPUs (Intel Xeon).", "Together these used 23 vCPU-minutes."]}}